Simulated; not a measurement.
{"series": "Reactions of Nb(CH3O)5 in the gas: abstraction at C–H", "what_changes": "the other molecule", "about": "These values are gathered from the members' own records, and the series may have further members that aren't given here. A pair of members is compared in the methods that have both. The methods disagree on it if two put it in opposite orders, each by more than any stated margin, and it's otherwise too close to tell if one is within that margin. Signs are counted likewise. A percentage is null where the mean size is within the margin. Agreement between methods doesn't show that they're right.", "quantities": [{"quantity": "the reaction's enthalpy at 298 K, in kJ/mol", "methods_and_checks": ["Single points in def2-TZVPD in PySCF, on ωB97X-D3(BJ) structures (or in a few cases ωB97X-V's) that the learned potential OrbMol-v2 proposed, with harmonic thermal terms. Each is one reaction of free molecules in the gas, which was listed by rule, and the pair may react faster in another way. Against measurements on small molecules, ωB97M-V missed three of our five marks. Its reaction enthalpies are off by 7 kJ/mol on average (8%) in 27 cases with no transition metal, which passed, and by 20 (24%) in 14 with one, which missed. Its 16 rates of abstraction are off threefold on average, which passed. Its 12 other rates are off twentyfold, and their changes between like cases by 106%, which missed. The worst are its only two of transition metals: Ti(NMe2)4 with NH3 is ten million times too slow, for no known reason, and Fe(CO)4 with H2, which changes spin, 20,000 times too fast. Its 20 activation energies are off by 7 kJ/mol (42%), which missed. In that order CCSD(T), which lacks that Ti case, is off by 6%, 16%, elevenfold, eightfold and 21%. Four more cases have no calculated rate. Nearly all the rates are of silanes and germanes, and none is of Mo, W, Ru, Rh or Ir, nor of an exchange between centres, a silylation, an addition to an oxo or a transfer of O."], "members": [{"member": "Nb(CH3O)5 + CH3 → Nb(CH3O)4(HCHO) + CH4", "ωB97M-V": -52.1, "PW6B95-D3(BJ)": -60.9, "PBE0-D3(BJ)": -56.5, "r²SCAN-D4": -56.3}, {"member": "Nb(CH3O)5 + Cl → Nb(CH3O)4(HCHO) + HCl", "ωB97M-V": -44.6, "PW6B95-D3(BJ)": -50.4, "PBE0-D3(BJ)": -53.1, "r²SCAN-D4": -64.4}, {"member": "Nb(CH3O)5 + H → Nb(CH3O)4(HCHO) + H2", "ωB97M-V": -44.5, "PW6B95-D3(BJ)": -52.6, "PBE0-D3(BJ)": -45.4, "r²SCAN-D4": -65.1}, {"member": "Nb(CH3O)5 + NH2 → Nb(CH3O)4(HCHO) + NH3", "note": "Its own record has doubts.", "ωB97M-V": -60.5, "PW6B95-D3(BJ)": -65.9, "PBE0-D3(BJ)": -65.0, "r²SCAN-D4": -66.5}, {"member": "Nb(CH3O)5 + O → Nb(CH3O)4(HCHO) + OH (O as a triplet)", "note": "Its own record has doubts.", "ωB97M-V": -43.1, "PW6B95-D3(BJ)": -47.6, "PBE0-D3(BJ)": -53.0, "r²SCAN-D4": -71.2}, {"member": "Nb(CH3O)5 + OH → Nb(CH3O)4(HCHO) + H2O", "note": "Its own record has doubts.", "ωB97M-V": -103.0, "PW6B95-D3(BJ)": -108.0, "PBE0-D3(BJ)": -108.3, "r²SCAN-D4": -114.7}], "agreement": {"margin": 4.0, "all methods": {"on_each_member's_sign": {"agree": 6, "disagree": 0}, "on_each_pair's_order": {"agree": 6, "disagree": 5, "too_close_to_tell": 4}}, "PW6B95-D3(BJ) against ωB97M-V": {"on_each_member's_sign": {"agree": 6, "disagree": 0}, "on_each_pair's_order": {"agree": 12, "disagree": 0, "too_close_to_tell": 3}, "mean_difference": -6.27, "mean_absolute_difference_as_percent_of_the_mean_size": 10.8, "mean_absolute_difference_in_changes_between_members_as_percent_of_their_mean_size": 8.8}, "PBE0-D3(BJ) against ωB97M-V": {"on_each_member's_sign": {"agree": 6, "disagree": 0}, "on_each_pair's_order": {"agree": 10, "disagree": 0, "too_close_to_tell": 5}, "mean_difference": -5.58, "mean_absolute_difference_as_percent_of_the_mean_size": 9.6, "mean_absolute_difference_in_changes_between_members_as_percent_of_their_mean_size": 16.4}, "r²SCAN-D4 against ωB97M-V": {"on_each_member's_sign": {"agree": 6, "disagree": 0}, "on_each_pair's_order": {"agree": 6, "disagree": 4, "too_close_to_tell": 5}, "mean_difference": -15.1, "mean_absolute_difference_as_percent_of_the_mean_size": 26.0, "mean_absolute_difference_in_changes_between_members_as_percent_of_their_mean_size": 48.3}}}, {"quantity": "the enthalpy of the fastest path's highest saddle over the free reactants at 298 K, in kJ/mol", "methods_and_checks": ["Single points in def2-TZVPD in PySCF, on ωB97X-D3(BJ) structures (or in a few cases ωB97X-V's) that the learned potential OrbMol-v2 proposed, with harmonic thermal terms. Each is one reaction of free molecules in the gas, which was listed by rule, and the pair may react faster in another way. Against measurements on small molecules, ωB97M-V missed three of our five marks. Its reaction enthalpies are off by 7 kJ/mol on average (8%) in 27 cases with no transition metal, which passed, and by 20 (24%) in 14 with one, which missed. Its 16 rates of abstraction are off threefold on average, which passed. Its 12 other rates are off twentyfold, and their changes between like cases by 106%, which missed. The worst are its only two of transition metals: Ti(NMe2)4 with NH3 is ten million times too slow, for no known reason, and Fe(CO)4 with H2, which changes spin, 20,000 times too fast. Its 20 activation energies are off by 7 kJ/mol (42%), which missed. In that order CCSD(T), which lacks that Ti case, is off by 6%, 16%, elevenfold, eightfold and 21%. Four more cases have no calculated rate. Nearly all the rates are of silanes and germanes, and none is of Mo, W, Ru, Rh or Ir, nor of an exchange between centres, a silylation, an addition to an oxo or a transfer of O."], "members": [{"member": "Nb(CH3O)5 + CH3 → Nb(CH3O)4(HCHO) + CH4", "ωB97M-V": 38.4, "PW6B95-D3(BJ)": 26.5, "PBE0-D3(BJ)": 23.3, "r²SCAN-D4": 22.5}, {"member": "Nb(CH3O)5 + H → Nb(CH3O)4(HCHO) + H2", "ωB97M-V": 20.0, "PW6B95-D3(BJ)": 10.1, "PBE0-D3(BJ)": 5.7, "r²SCAN-D4": -10.6}, {"member": "Nb(CH3O)5 + NH2 → Nb(CH3O)4(HCHO) + NH3", "note": "Its own record has doubts.", "ωB97M-V": -20.9, "PW6B95-D3(BJ)": -27.7, "PBE0-D3(BJ)": -32.0, "r²SCAN-D4": -45.1}, {"member": "Nb(CH3O)5 + O → Nb(CH3O)4(HCHO) + OH (O as a triplet)", "note": "Its own record has doubts.", "ωB97M-V": -30.6, "PW6B95-D3(BJ)": -44.8, "PBE0-D3(BJ)": -42.7, "r²SCAN-D4": -83.4}, {"member": "Nb(CH3O)5 + OH → Nb(CH3O)4(HCHO) + H2O", "note": "Its own record has doubts.", "ωB97M-V": -72.7, "PW6B95-D3(BJ)": -76.4, "PBE0-D3(BJ)": -75.9, "r²SCAN-D4": -98.5}], "agreement": {"margin": 4.0, "all methods": {"on_each_member's_sign": {"agree": 4, "disagree": 1}, "on_each_pair's_order": {"agree": 10, "disagree": 0}}, "PW6B95-D3(BJ) against ωB97M-V": {"on_each_member's_sign": {"agree": 5, "disagree": 0}, "on_each_pair's_order": {"agree": 10, "disagree": 0}, "mean_difference": -9.3, "mean_absolute_difference_as_percent_of_the_mean_size": 25.5, "mean_absolute_difference_in_changes_between_members_as_percent_of_their_mean_size": 9.6}, "PBE0-D3(BJ) against ωB97M-V": {"on_each_member's_sign": {"agree": 5, "disagree": 0}, "on_each_pair's_order": {"agree": 10, "disagree": 0}, "mean_difference": -11.2, "mean_absolute_difference_as_percent_of_the_mean_size": 30.6, "mean_absolute_difference_in_changes_between_members_as_percent_of_their_mean_size": 9.9}, "r²SCAN-D4 against ωB97M-V": {"on_each_member's_sign": {"agree": 4, "disagree": 1}, "on_each_pair's_order": {"agree": 10, "disagree": 0}, "mean_difference": -29.9, "mean_absolute_difference_as_percent_of_the_mean_size": 81.8, "mean_absolute_difference_in_changes_between_members_as_percent_of_their_mean_size": 29.4}}}]}